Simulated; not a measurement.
{"series": "Single impacts of Ar at 50 eV on a rearranged form of amorphous SiO₂ with F, aimed at point 1 of an evenly scattered sequence", "what_changes": "the angle from the normal", "about": "These values are gathered from the members' own records, and the series may have further members that aren't given here. A pair of members is compared in the methods that have both. The methods disagree on it if two put it in opposite orders, each by more than any stated margin, and it's otherwise too close to tell if one is within that margin. Signs are counted likewise. A percentage is null where the mean size is within the margin. Agreement between methods doesn't show that they're right.", "quantities": [{"quantity": "the projectile's greatest depth beneath the host's highest atom, in Å", "methods_and_checks": ["Each value is from one trajectory of a neutral atom into a slab at rest, by Born–Oppenheimer dynamics in VASP in the functional that is named. It hasn't been checked against measurements."], "members": [{"member": "0°", "note": "Its own record lists a doubt.", "r²SCAN": 1.67}, {"member": "30°", "note": "It goes right through the slab. Its own record lists a doubt."}, {"member": "55°", "note": "Its own record lists a doubt.", "r²SCAN": 2.58}, {"member": "75°", "note": "The run in r²SCAN was stopped early, at 299 fs. Its own record lists a doubt.", "r²SCAN": -0.06}]}, {"quantity": "the greatest kinetic energy of any of the slab's atoms, in eV", "methods_and_checks": ["Each value is from one trajectory of a neutral atom into a slab at rest, by Born–Oppenheimer dynamics in VASP in the functional that is named. It hasn't been checked against measurements."], "members": [{"member": "0°", "note": "Its own record lists a doubt.", "r²SCAN": 28.26}, {"member": "30°", "note": "Its own record lists a doubt.", "r²SCAN": 6.12}, {"member": "55°", "note": "Its own record lists a doubt.", "r²SCAN": 17.9}, {"member": "75°", "note": "The run in r²SCAN was stopped early, at 299 fs. Its own record lists a doubt.", "r²SCAN": 27.54}]}, {"quantity": "the potential energy at the step with the greatest force on the projectile, in eV", "methods_and_checks": ["Single points in VASP on structures from one r²SCAN trajectory for each member, counted from the slab at rest and the projectile far away. All the methods share those structures, and what an impact leaves is partly chance, so their agreement doesn't make a jump between members a trend. No such energy has been checked against a measurement."], "members": [{"member": "0°", "note": "Its own record lists a doubt.", "r²SCAN": 15.85, "r²SCAN+rVV10": 15.71, "PBEsol": 15.05, "RPBE": 16.11}, {"member": "30°", "note": "Its own record lists a doubt.", "r²SCAN": 7.81, "r²SCAN+rVV10": 7.65, "PBEsol": 7.37, "RPBE": 8.29, "HSE06": 7.82}, {"member": "55°", "note": "Its own record lists a doubt.", "r²SCAN": 18.02, "r²SCAN+rVV10": 17.83, "PBEsol": 16.95, "RPBE": 18.16}, {"member": "75°", "note": "The run in r²SCAN was stopped early, at 299 fs. Its own record lists a doubt.", "r²SCAN": 16.56, "r²SCAN+rVV10": 16.46, "PBEsol": 15.9, "RPBE": 16.8}], "agreement": {"margin": 0.2, "all methods": {"on_each_member's_sign": {"agree": 4, "disagree": 0}, "on_each_pair's_order": {"agree": 6, "disagree": 0}}, "r²SCAN+rVV10 against r²SCAN": {"on_each_member's_sign": {"agree": 4, "disagree": 0}, "on_each_pair's_order": {"agree": 6, "disagree": 0}, "mean_difference": -0.147, "mean_absolute_difference_as_percent_of_the_mean_size": 1.0, "mean_absolute_difference_in_changes_between_members_as_percent_of_their_mean_size": 0.9}, "PBEsol against r²SCAN": {"on_each_member's_sign": {"agree": 4, "disagree": 0}, "on_each_pair's_order": {"agree": 6, "disagree": 0}, "mean_difference": -0.742, "mean_absolute_difference_as_percent_of_the_mean_size": 5.1, "mean_absolute_difference_in_changes_between_members_as_percent_of_their_mean_size": 6.5}, "RPBE against r²SCAN": {"on_each_member's_sign": {"agree": 4, "disagree": 0}, "on_each_pair's_order": {"agree": 6, "disagree": 0}, "mean_difference": 0.28, "mean_absolute_difference_as_percent_of_the_mean_size": 1.9, "mean_absolute_difference_in_changes_between_members_as_percent_of_their_mean_size": 3.3}}}]}